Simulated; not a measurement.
{"formula": "Y4Rh9Ga5", "space_group": "R-3m", "property": "Bader charges", "method": {"name": "r²SCAN, with Bader's analysis of the density", "program": "our DFT code", "known_error": "In our tests on over 100 crystals, our DFT code's and VASP's mean charges of an element differed by 0.01 e in the median, and by about 0.3 e at most, in perchlorates, where our DFT code's match a calculation with all the electrons."}, "notes": ["Sites are numbered by element in the order of the structure's list, and are given only where an element's atoms differ by 0.05 e or more.", "A Bader charge is not an oxidation state: in a salt it's usually smaller, and in an alloy it also counts how the atoms share the space.", "Our own script averages the atoms' charges, and gives any maximum of the density on a bond between two like atoms of a non-metal or metalloid to those atoms.", "Electrons between the atoms, as in an electride, count as an atom's unless the density has a maximum there."], "structure": {"cell": {"a": 5.531, "c": 34.754}, "sites": [["Y", "6c", 0, 0, 0.3528], ["Y", "6c", 0, 0, 0.4512], ["Rh", "9d", 0.5, 0, 0.5], ["Rh", "18h", 0.1642, 0.8358, 0.7226], ["Ga", "3a", 0, 0, 0], ["Ga", "6c", 0, 0, 0.1109], ["Ga", "6c", 0, 0, 0.2219]], "relaxed_in": "r²SCAN", "starting_structure": "a guess, made by putting other elements into another crystal's structure, and relaxing or resizing it with learned potentials"}, "values": {"mean_charges_e": {"Y": 1.72, "Rh": -0.92, "Ga": 0.29}, "charges_of_unlike_sites_e": {"Y1": 1.67, "Y2": 1.77, "Rh1": -0.89, "Rh2": -0.94, "Ga1": 0.19, "Ga2": 0.32, "Ga3": 0.31}, "mean_basin_volumes_Å3": {"Y": 15.4, "Rh": 19.9, "Ga": 13.3}}, "ground_state": {"method": "r²SCAN", "program": "our DFT code", "energy_above_hull_meV_per_atom": 0, "magnetic_order": "none"}, "run_times": {"this_property": ["Our DFT code, r²SCAN single point with Bader charges (18 atoms, 392 k-points): 20 s on 16 vCPUs (AMD EPYC)."]}}